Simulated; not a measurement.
{"reaction": "ZrH2Cl2 + H2 → ZrH3Cl + HCl", "what": "Hydrogenolysis in the gas: one H of H2 takes the place of Cl on Zr, and that leaves with the other.", "about": "One reaction of two uncharged molecules in the gas. The first is a precursor for atomic layer or chemical vapour deposition, a fragment of one or the product of its earlier exchanges, and the other a co-reactant, etchant, by-product or radical that it may meet. Such reactions run where doses overlap, and are only analogues of those on a surface. The reaction was listed by rule, so the same pair may react faster in another way, and its molecules may never have been made. Each is taken as a monomer, though some, such as BH3 and many of Al's, dimerise. Formulas show which atoms are joined, and no multiple bonds.", "method": {"program": "PySCF 2.15.1, in Gaussian basis sets with density fitting. Elements beyond Kr have scalar-relativistic core potentials, and lighter ones no relativity.", "search": "The learned potential OrbMol-v2 searched each molecule's shapes, conformers and spins. It sought the path from random guesses with the bonds half made, and by drawing the free molecules together, and followed each saddle down on both sides. Isomers of one complex are taken to interconvert freely.", "structures": "The lowest few forms of each molecule and the lowest path's saddles were relaxed in ωB97X-D3(BJ), in def2-TZVP with def2-SVP on C and H. So were that path's intermediates, and the reactants' complex and the deepest one where the potential binds them by over 34 kJ/mol, in one whole spin. That functional also gave the harmonic vibrations (by finite differences), the dipoles, the Mayer bond orders and the Hirshfeld charges, whose free atoms are spherical, spin-restricted Hartree–Fock ones.", "energies": "Single points on those structures in def2-TZVPD, with no counterpoise correction. ωB97M-V is the main method, and each molecule has the spin that is lowest in it. Open shells are unrestricted, and so is a singlet saddle, pair's complex or molecule with a partly filled d shell, where ωB97X-D3(BJ) finds that lower. Those states were tested for stability only in that functional, from which the others start. The d⁰ molecules of Cr, Ru and Os were tested too, unless a doubt says otherwise, but are taken as open shells only where all four functionals prefer that by 8 kJ/mol or more, since exact exchange favours it. Other singlet molecules are restricted and untested. r²SCAN has no exact exchange, and usually puts barriers too low. Spin–orbit coupling is left out, but for the levels of free O, OH and halogen atoms, which are from separate first-order PBE0 runs in our DFT code.", "CCSD(T)": "On restricted Hartree–Fock orbitals with a frozen core, in def2-TZVPP, plus MP2's change on going to def2-QZVPP. It isn't extrapolated to a complete basis. Transition metals' outer s and p shells, and the d shells of Ga to Br and In to I, are correlated in these valence bases with no counterpoise correction, which overbinds their saddles and complexes (by up to 26 kJ/mol, or 39%, in a few tests in MP2).", "thermal_terms": "Ideal gases at 1 bar, of rigid rotors with unscaled harmonic vibrations, each in one conformer. The entropy of modes under about 100 cm⁻¹ is damped by Grimme's formula. All the methods share these terms.", "rates": "Transition-state theory from the free reactants over each saddle, with Eckart's tunnelling. That is in series with their meeting, as hard spheres 5 Å across, and with the products' parting, by detailed balance with such a meeting (or for a single product, with its falling apart at kT/h). They're forward rates, in the limit of high pressure, with any complex in a steady state. An error of 10 kJ/mol changes one eightfold at 300 °C. The shared entropies' error can be tenfold too, and isn't in the spread."}, "known_errors": ["Against measurements on small molecules, ωB97M-V missed three of our five marks. Its reaction enthalpies are off by 7 kJ/mol on average (8%) in 27 cases with no transition metal, which passed, and by 20 (24%) in 14 with one, which missed. Its 16 rates of abstraction are off threefold on average, which passed. Its 12 other rates are off twentyfold, and their changes between like cases by 106%, which missed. The worst are its only two of transition metals: Ti(NMe2)4 with NH3 is ten million times too slow, for no known reason, and Fe(CO)4 with H2, which changes spin, 20,000 times too fast. Its 20 activation energies are off by 7 kJ/mol (42%), which missed. In that order CCSD(T), which lacks that Ti case, is off by 6%, 16%, elevenfold, eightfold and 21%. Four more cases have no calculated rate. Nearly all the rates are of silanes and germanes, and none is of Mo, W, Ru, Rh or Ir, nor of an exchange between centres, a silylation, an addition to an oxo or a transfer of O.", "In 47 random cases with a rate, most of them small, a separate search from other random starts gave one over ten times higher in 1 (2%), by 300,000 times, and over ten times lower in 2.", "DFT refines only the potential's lowest saddle for a stage, unless that fails. "], "molecules": {"ZrH2Cl2": {"spin": "singlet", "reacting_bonds": ["Zr–Cl 2.32 Å, order 1.11"], "charges_e": ["Zr +0.67"], "dipole_D": 0.38, "symmetry_number": 2}, "H2": {"spin": "singlet", "reacting_bonds": ["H–H 0.76 Å, order 1.00"], "dipole_D": 0.0, "symmetry_number": 2}, "ZrH3Cl": {"spin": "singlet", "reacting_bonds": ["Zr–H 1.84 Å, order 0.96"], "charges_e": ["Zr +0.70"], "dipole_D": 0.73, "symmetry_number": 3}, "HCl": {"spin": "singlet", "reacting_bonds": ["H–Cl 1.28 Å, order 0.99"], "dipole_D": 1.26, "symmetry_number": 1}}, "reaction_enthalpy_at_298_K_kJ_mol": {"ωB97M-V": 203.9, "PW6B95-D3(BJ)": 210.4, "PBE0-D3(BJ)": 206.5, "r²SCAN-D4": 217.3, "CCSD(T)": 211.4, "range": "13.4 kJ/mol, 6% of their mean size", "signs": "agree"}, "of_which_zero_point_kJ_mol": 2.2, "reaction_entropy_at_298_K_J_mol_K": 19.0, "ωB97M-V_reaction_free_energy_at_1_bar_kJ_mol": {"100 °C": 196.7, "200 °C": 194.8, "300 °C": 193.0, "400 °C": 191.3}, "paths": [{"whole_spin": "singlet", "tries": 64, "path": "The lowest found. A lower one may exist.", "stages": [{"no_barrier": "On the potential the free products can fall together into the reactants' complex with no barrier. ωB97X-D3(BJ) single points at 21 places on that approach, from +0 to -219 kJ/mol over those molecules in their lowest spins, show none over 4 kJ/mol, though one between two of them wouldn't show, and that functional and basis tend to bind more than ωB97M-V does."}], "lowest_complexes_found": [{"what": "the products' complex", "enthalpy_over_the_free_reactants_at_298_K_kJ_mol": {"ωB97M-V": 172.4, "PW6B95-D3(BJ)": 179.6, "PBE0-D3(BJ)": 173.2, "r²SCAN-D4": 182.2, "range": "9.8 kJ/mol, 6% of their mean size", "signs": "agree"}, "entropy_at_298_K_J_mol_K": -97.0, "parting": ["Zr–Cl 2.77 Å, order 0.32", "H–H 3.06 Å, order 0.00"], "forming": ["Zr–H 1.85 Å, order 0.97", "H–Cl 1.29 Å, order 0.94"], "charge_on_the_first_reactants_atoms_e": 0.02}]}], "rates": {"no_saddle": "The methods enter only by the reaction's free energy, so their agreement says nothing of the rate's error.", "°C": [100, 200, 300, 400], "log10_rate_constant_cm3_per_molecule_and_s": {"ωB97M-V": [-36.9, -30.8, -26.9, -24.1], "PW6B95-D3(BJ)": [-37.8, -31.6, -27.5, -24.6], "PBE0-D3(BJ)": [-37.3, -31.1, -27.1, -24.3], "r²SCAN-D4": [-38.8, -32.3, -28.1, -25.1], "CCSD(T)": [-38.0, -31.7, -27.6, -24.7], "range": [1.9, 1.5, 1.2, 1.0]}, "ωB97M-V_log10_chance_per_collision": [-28.1, -22.1, -18.2, -15.4], "ωB97M-V_limited_at_300_°C_by": "the products' parting, so this is only a ceiling, and the need to line up can make the real rate far lower"}, "run_times": ["search over shapes, conformers and spins, with the learned potential OrbMol-v2, 4 runs (2 to 5 atoms): 10 to 18 s each on 4 vCPUs (AMD EPYC, Intel Xeon).", "ωB97X-D3(BJ) relaxations and vibrations, and single points in four functionals, in PySCF, 4 runs (2 to 5 atoms): 8 to 141 s each on 4 vCPUs (AMD EPYC, Intel Xeon).", "search for a reaction's path, with the learned potential OrbMol-v2 (7 atoms): 188 s on 16 vCPUs (AMD EPYC).", "ωB97X-D3(BJ) single points along a path, in PySCF (7 atoms): 79 s on 4 vCPUs (AMD EPYC).", "ωB97X-D3(BJ) relaxation of a complex, its vibrations, and single points in four functionals, in PySCF (7 atoms): 148 s on 4 vCPUs (AMD EPYC).", "CCSD(T) in a triple-zeta basis, and MP2 in that and a quadruple-zeta one, in PySCF, 4 runs (2 to 5 atoms): 4 to 176 s each on 4 vCPUs (AMD EPYC, Intel Xeon)."]}